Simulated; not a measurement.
{"material": "Fm-3m DyH₂(111) on F-43m CdSe(110)", "family": "metals on semiconductors and insulators", "design": {"substrate": "CdSe F-43m", "film": "DyH2", "fit": 1}, "method": "One abrupt interface between two stoichiometric slabs in vacuum, at 0 K, with the film strained to the substrate. Indices are on the axes of each space group's standard setting. Each crystal was relaxed beforehand in r²SCAN+rVV10 in VASP. The learned potential PET-MAD ranked its faces and endings, and with D3 chose the arrangement, and but for magnetic metals and some other magnets set the film's thinning and inner displacements and each slab's far face, which DFT holds as they are. r²SCAN+rVV10 in our DFT code (PAW, 480 eV, dipole correction) relaxed up to 6 Å on each side of the interface, and the same atoms of each slab alone, for up to three pairs of endings. The values are those of the pair with the highest work of separation less the cost of its two cuts, which is the potential's less what the bare slabs gain in DFT. Band edges are those of the unstrained bulk crystals in HSE06, plus any spin–orbit shift from r²SCAN in VASP, lined up by the atoms' potentials in each slab's middle, and followed to the interface along any field there.", "check_against_measurements": {"summary": "The barriers were compared with published measurements on 249 pairs, whatever face was measured and with a pair's two barriers related by its measured gap, and were 0.45 eV off for electrons and 0.53 for holes (root mean square), with the largest misses on wide gaps. Their differences between two substrates under one metal beat predicting none, though for electrons only narrowly without the gaps of over 5 eV, but those between two metals on one substrate didn't: they were 0.44 eV off against 0.38, though 70% of those measured at 0.2 eV or more had the right sign. The works were compared with those of 62 pairs, mostly from liquid drops on ceramics or glass and then raised by 28% (the median by which the solid metals' calculated surface energies exceed their liquids' measured surface tensions), and were 0.76 J/m² too high on average, most of all on nitrides, SiC and diamond, and their differences were worse than predicting none (1.04 against 0.54 J/m²). The dipole is unchecked. Where two metals' barriers were calculated to differ by 0.65 eV or more, the measured difference was typically a third of that, so a ranking of metals is the calculation's, and may not hold in real contacts. The 25 electron barriers that were calculated at 0.6 eV or less, with 1.5 eV or more for holes, were 0.5 eV too low on average. About a fifth of the library was added after this comparison: most of its magnets, ordered alloys and semimetals, every crystal of over 24 atoms, and those with Pr, Nd or a noble gas. Eleven electron barriers with those metals, seven of them Cr's, were then 0.77 eV off, or 0.43 without Cr on BN, which was 2.2 eV too low. Three more were stopped unfinished.", "properties": {"electron barrier": {"bar": "missed, with an error in a change of substrate of 0.63 eV, against a bar of 0.40 and 1.31 for predicting no change", "least_change_taken_as_resolved": "0.65 eV"}, "hole barrier": {"bar": "missed, with an error in a change of substrate of 0.80 eV, against a bar of 0.40 and 1.71 for predicting no change", "least_change_taken_as_resolved": "0.8 eV"}}, "failed": {"a barrier's change between two metals on one substrate": "an error of 0.44 eV, against a bar of 0.40 and 0.38 for predicting no change", "work of separation": "an error in a change of 1.04 J/m², against a bar of 0.45 and 0.54 for predicting no change"}}, "known_limit": "Against measurements of liquid metals on crystals with a gap, this method's works of separation did worse than predicting no change. They are those of ideal, clean faces, and can be many times the measured ones, above all on diamond, SiC and nitrides. Where our DFT code holds a lanthanide's 4f shell in the core, it uses pslibrary's PAW files with an added f projector. That projector was set by agreement with VASP, so a repeat in VASP isn't wholly independent. Our DFT code often warns that a k-mesh, which is shifted off Γ, lacks the crystal's symmetry. For 107 bulk crystals with that warning, the HSE06 gaps were within 0.1 eV of VASP's. Its effect on the slabs is untested.", "warnings": ["The 4f electrons of Dy are held in the core, as for a trivalent atom, by pslibrary's PAW files with an added f projector that was set by agreement with VASP.", "Nothing tests how far the two crystals would react in time, or whether this interface could be grown. Other faces, endings or oxygen contents can give very different values."], "caution": "Some of these results are doubtful; see the notes after them.", "substrate": {"formula": "CdSe", "space_group": "F-43m", "lattice_lengths_A": [6.111, 6.111, 6.111], "face": "(110)", "cells_in_the_ending": 1, "outer_planes_before_relaxing": "CdSe, CdSe at 2.2 Å", "on_the_relaxed_bare_face": "each element's outermost atom lies at a depth of 0.0 Å for Se and 0.7 Å for Cd", "hse06_gap_eV": 1.39, "r2scan_rvv10_gap_without_spin_orbit_coupling_eV": 1.01, "spin_orbit_coupling_included": true, "bare_ionisation_energy_eV": 6.18, "bare_electron_affinity_eV": 4.79}, "film": {"formula": "DyH2", "space_group": "Fm-3m", "lattice_lengths_A": [5.168, 5.168, 5.168], "face": "(111)", "cells_in_the_ending": 1, "outer_planes_before_relaxing": "H, Dy at 0.7 Å, H at 1.5 Å, H at 3.0 Å", "on_the_relaxed_bare_face": "each element's outermost atom lies at a depth of 0.0 Å for H and 1.0 Å for Dy", "note": "The lattice lengths are the unstrained crystal's, and the bare levels the strained film's.", "bare_work_function_eV": 3.07}, "fit": "12 cells of DyH₂(111) on 5 of CdSe(110), with [01-1] along [1-11], in 132.0 Å² and 254 atoms; the film is strained by −1.5% and −3.5% in the plane and +1.0% along its normal", "values": {"electron_barrier_eV": -0.33, "hole_barrier_eV": 1.72, "work_of_separation_J_per_m2": 1.06, "shortest_distance_across_A": 2.24, "interface_dipole_eV": -1.39}, "standard_errors": {"electron_barrier_eV": 0.33, "hole_barrier_eV": 0.33, "interface_dipole_eV": 0.33}, "definitions": {"electron_barrier_eV": "The substrate's conduction edge less the Fermi level.", "hole_barrier_eV": "The Fermi level less the substrate's valence edge.", "work_of_separation_J_per_m2": "The energy to part the interface into two relaxed slabs, with the film still strained.", "shortest_distance_across_A": "The shortest distance between an atom of the substrate and one of the film.", "interface_dipole_eV": "How far joining raises the film's levels against the substrate's, from where a common vacuum level puts them.", "standard_errors": "Rough allowances for tied endings, a field in a slab, charge in r²SCAN's bands or a semimetal's gap on the k-mesh. They aren't statistical, and leave out the method's own error."}, "search": ["the learned potential PET-MAD, with D3's dispersion, relaxed 32 placings, and has a work of separation of 1.23 J/m² for this one", "CdSe ends, before relaxing and in one cell of its face, in CdSe, CdSe at 2.2 Å", "DyH₂ ends, before relaxing and in one cell of its face, in H, Dy at 0.7 Å, H at 1.5 Å, H at 3.0 Å", "the potential has no spin, and was given Y in place of Dy"], "other_endings": [], "bonding": "shortest distance across 2.24 Å (H–Cd, the film's atom first); contacts within 1.17 times their covalent radii and 0.7 Å of both atoms' shortest: Dy–Se 10.6 per nm² at 2.75–3.07 Å, Dy–Cd 7.6 per nm² at 3.03–3.44 Å", "structure": {"cell_A": [[-8.642, 6.111, 0.0], [-4.321, -12.222, 0.0], [0.0, 0.0, 48.0]], "symbols": "Cd Se Cd Se Cd Se Cd Se Cd Se Cd Se Cd Se Cd Se Cd Se Cd Se Cd Se Cd Se Cd Se Cd Se Cd Se Cd Se Cd Se Cd Se Cd Se Cd Se Cd Se Cd Se Cd Se Cd Se Cd Se Cd Se Cd Se Cd Se Cd Se Cd Se Cd Se Cd Se Cd Se Cd Se Cd Se Cd Se Cd Se Cd Se Cd Se Cd Se Cd Se Cd Se Cd Se Cd Se Cd Se Cd Se Cd Se Cd Se Cd Se Cd Se Cd Se Cd Se Cd Se Cd Se Cd Se H Dy H H Dy H H Dy H H Dy H H Dy H H Dy H H Dy H H Dy H H Dy H H Dy H H Dy H H Dy H H Dy H H Dy H H Dy H H Dy H H Dy H H Dy H H Dy H H Dy H H Dy H H Dy H H Dy H H Dy H H Dy H H Dy H H Dy H H Dy H H Dy H H Dy H H Dy H H Dy H H Dy H H Dy H H Dy H H Dy H H Dy H H Dy H H Dy H H Dy H H Dy H H Dy H H Dy H H Dy H H Dy H H Dy H H Dy H H Dy H", "substrate_atoms": 110, "positions_from_the_learned_potential_A": [[-8.64, -5.63, 7.6], [-6.48, -4.42, 6.87], [-6.48, -3.04, 9.1], [-8.64, -1.51, 9.26], [-8.64, -6.07, 11.42], [-6.48, -4.54, 11.33], [-6.48, -3.06, 13.53], [-8.64, -1.53, 13.53], [-8.64, -6.11, 15.69], [-6.48, -4.58, 15.69], [-6.48, -3.06, 17.85], [-8.64, -1.53, 17.85], [-8.64, -6.11, 20.01], [-6.48, -4.58, 20.01], [-6.48, -3.06, 22.17], [-8.64, -1.53, 22.17], [-8.64, -6.31, 24.45], [-6.57, -4.63, 24.33], [-6.31, -3.12, 26.43], [-8.59, -1.7, 26.46], [-8.69, -5.71, 28.61], [-5.55, -4.23, 28.82], [-8.64, 0.48, 7.6], [-6.48, 1.69, 6.87], [-6.48, 3.07, 9.1], [-8.64, 4.6, 9.26], [-8.64, 0.04, 11.42], [-6.48, 1.57, 11.33], [-6.48, 3.06, 13.53], [-8.64, 4.58, 13.53], [-8.64, -0.0, 15.69], [-6.48, 1.53, 15.69], [-6.48, 3.06, 17.85], [-8.64, 4.58, 17.85], [-8.64, -0.0, 20.01], [-6.48, 1.53, 20.01], [-6.48, 3.06, 22.17], [-8.64, 4.58, 22.17], [-8.66, -0.06, 24.34], [-6.54, 1.53, 24.33], [-6.51, 3.03, 26.46], [-8.5, 4.71, 26.17], [-9.45, 0.1, 28.13], [-7.42, 1.74, 28.74], [-4.32, -5.63, 7.6], [-2.15, -4.42, 6.87], [-2.16, -3.04, 9.1], [-4.32, -1.51, 9.26], [-4.32, -6.07, 11.42], [-2.16, -4.54, 11.33], [-2.16, -3.06, 13.53], [-4.32, -1.53, 13.53], [-4.32, -6.11, 15.69], [-2.16, -4.58, 15.69], [-2.16, -3.06, 17.85], [-4.32, -1.53, 17.85], [-4.32, -6.11, 20.01], [-2.16, -4.58, 20.01], [-2.16, -3.06, 22.17], [-4.32, -1.53, 22.17], [-4.34, -6.02, 24.22], [-2.15, -4.54, 24.47], [-2.13, -2.66, 26.37], [-4.41, -1.37, 26.18], [-3.51, -5.92, 28.21], [-2.24, -2.48, 29.05], [-4.32, 0.48, 7.6], [-6.48, -10.53, 6.87], [-6.48, -9.15, 9.1], [-8.64, -7.62, 9.26], [-4.32, 0.04, 11.42], [-6.48, -10.65, 11.33], [-6.48, -9.17, 13.53], [-8.64, -7.64, 13.53], [-4.32, -0.0, 15.69], [-2.16, 1.53, 15.69], [-6.48, -9.17, 17.85], [-8.64, -7.64, 17.85], [-4.32, 0.0, 20.01], [-2.16, 1.53, 20.01], [-6.48, -9.17, 22.17], [-8.64, -7.64, 22.17], [-4.29, 0.21, 24.1], [-6.47, -10.54, 24.44], [-6.47, -9.27, 26.8], [-8.65, -7.71, 26.74], [-4.78, -0.34, 28.56], [-2.07, 1.12, 28.76], [-4.32, -11.74, 7.6], [-10.8, -4.42, 6.87], [-10.8, -3.04, 9.1], [-4.32, -7.62, 9.26], [-4.32, -12.18, 11.42], [-10.8, -4.54, 11.33], [-10.8, -3.06, 13.53], [-4.32, -7.64, 13.53], [0.0, 0.0, 15.69], [-10.8, -4.58, 15.69], [-10.8, -3.06, 17.85], [-4.32, -7.64, 17.85], [-8.64, 6.11, 20.01], [-10.8, -4.58, 20.01], [-10.8, -3.06, 22.17], [-4.32, -7.64, 22.17], [-4.32, -12.0, 24.11], [-10.7, -4.6, 24.34], [-10.95, -2.94, 26.31], [-4.48, -7.55, 26.39], [-8.02, 5.52, 28.58], [-11.46, -3.65, 28.86], [-8.04, 1.68, 41.13], [-7.2, -0.2, 40.16], [-9.25, -0.04, 39.43], [-7.21, -0.21, 37.97], [-9.26, -0.05, 37.16], [-8.07, 1.64, 36.38], [-9.25, -0.06, 34.89], [-8.08, 1.61, 34.13], [-7.21, -0.23, 33.25], [-8.12, 1.55, 31.88], [-7.12, -0.2, 30.96], [-9.21, -0.17, 30.41], [-7.68, 5.24, 41.13], [-6.84, 3.36, 40.16], [-8.89, 3.52, 39.43], [-6.85, 3.36, 37.97], [-8.9, 3.52, 37.16], [-7.71, 5.2, 36.38], [-8.9, 3.51, 34.89], [-7.7, 5.2, 34.15], [-6.9, 3.29, 33.28], [-7.67, 5.21, 31.93], [-6.9, 3.36, 31.03], [-8.93, 3.47, 31.29], [-11.64, -3.41, 41.13], [-10.8, -5.29, 40.16], [-4.21, -11.25, 39.43], [-10.81, -5.3, 37.97], [-4.22, -11.25, 37.16], [-11.67, -3.45, 36.38], [-4.22, -11.25, 34.89], [-11.68, -3.44, 34.12], [-10.85, -5.31, 33.31], [-11.74, -3.39, 31.86], [-10.82, -5.35, 31.01], [-4.25, -11.27, 31.1], [-2.64, -5.96, 41.13], [-10.44, -1.73, 40.16], [-3.85, -7.68, 39.43], [-10.45, -1.73, 37.97], [-3.86, -7.69, 37.16], [-2.67, -6.0, 36.38], [-3.85, -7.68, 34.91], [-2.65, -6.02, 34.13], [-10.46, -1.79, 33.23], [-2.62, -6.07, 31.86], [-10.52, -1.8, 30.91], [-3.97, -7.58, 30.34], [-2.28, -2.4, 41.13], [-10.08, 1.84, 40.16], [-3.49, -4.12, 39.43], [-10.09, 1.83, 37.97], [-3.5, -4.12, 37.16], [-2.31, -2.44, 36.38], [-3.5, -4.14, 34.9], [-2.31, -2.46, 34.14], [-10.12, 1.79, 33.25], [-2.33, -2.47, 31.95], [-10.09, 1.77, 30.92], [-3.49, -4.21, 31.11], [-1.92, 1.17, 41.13], [-1.08, -0.71, 40.16], [-3.13, -0.55, 39.43], [-1.09, -0.72, 37.97], [-3.14, -0.56, 37.16], [-1.95, 1.13, 36.38], [-3.13, -0.56, 34.9], [-1.94, 1.14, 34.13], [-1.11, -0.75, 33.3], [-1.95, 1.22, 31.89], [-1.16, -0.76, 31.03], [-3.2, -0.58, 31.12], [-5.88, -7.49, 41.13], [-5.04, -9.37, 40.16], [-7.09, -9.21, 39.43], [-5.05, -9.37, 37.97], [-7.1, -9.22, 37.16], [-5.91, -7.53, 36.38], [-7.11, -9.22, 34.91], [-5.89, -7.56, 34.16], [-5.07, -9.43, 33.27], [-5.87, -7.61, 31.89], [-5.08, -9.42, 30.74], [-7.2, -9.1, 30.47], [-5.52, -3.92, 41.13], [-4.68, -5.8, 40.16], [-6.73, -5.65, 39.43], [-4.69, -5.81, 37.97], [-6.74, -5.65, 37.16], [-5.55, -3.96, 36.38], [-6.74, -5.66, 34.92], [-5.56, -3.96, 34.16], [-4.71, -5.83, 33.37], [-5.59, -3.92, 31.95], [-4.75, -5.83, 31.19], [-6.77, -5.74, 30.92], [-5.16, -0.36, 41.13], [-4.32, -2.24, 40.16], [-6.37, -2.08, 39.43], [-4.33, -2.24, 37.97], [-6.38, -2.09, 37.16], [-5.19, -0.4, 36.38], [-6.39, -2.08, 34.9], [-5.19, -0.42, 34.14], [-4.35, -2.3, 33.3], [-5.18, -0.49, 31.91], [-4.35, -2.33, 30.92], [-6.45, -2.11, 30.5], [-4.8, 3.21, 41.13], [-3.96, 1.33, 40.16], [-6.01, 1.48, 39.43], [-3.97, 1.32, 37.97], [-6.02, 1.48, 37.16], [-4.83, 3.17, 36.38], [-6.03, 1.46, 34.89], [-4.84, 3.15, 34.16], [-4.0, 1.27, 33.29], [-4.83, 3.19, 31.92], [-3.95, 1.32, 31.03], [-6.0, 1.49, 31.44], [-8.76, -5.45, 41.13], [-7.92, -7.33, 40.16], [-9.97, -7.17, 39.43], [-7.93, -7.34, 37.97], [-9.98, -7.18, 37.16], [-8.79, -5.49, 36.38], [-9.98, -7.18, 34.92], [-8.8, -5.48, 34.17], [-7.95, -7.36, 33.41], [-8.81, -5.49, 31.97], [-7.98, -7.35, 31.24], [-9.94, -7.26, 30.46], [-8.4, -1.89, 41.13], [-7.56, -3.77, 40.16], [-9.61, -3.61, 39.43], [-7.57, -3.77, 37.97], [-9.62, -3.61, 37.16], [-8.43, -1.93, 36.38], [-9.63, -3.59, 34.89], [-8.43, -1.92, 34.1], [-7.61, -3.81, 33.28], [-8.4, -1.88, 31.81], [-7.56, -3.84, 30.99], [-9.6, -3.63, 31.1]], "relaxed_positions_A": [[-8.64, -5.63, 7.6], [-6.48, -4.42, 6.87], [-6.48, -3.04, 9.1], [-8.64, -1.51, 9.26], [-8.64, -6.07, 11.42], [-6.48, -4.54, 11.33], [-6.48, -3.06, 13.53], [-8.64, -1.53, 13.53], [-8.64, -6.11, 15.69], [-6.48, -4.58, 15.69], [-6.48, -3.06, 17.85], [-8.64, -1.53, 17.85], [-8.64, -6.11, 20.01], [-6.48, -4.58, 20.01], [-6.48, -3.06, 22.17], [-8.64, -1.53, 22.17], [-8.63, -6.3, 24.46], [-6.56, -4.63, 24.32], [-6.34, -3.18, 26.5], [-8.6, -1.71, 26.48], [-8.68, -5.69, 28.6], [-5.51, -4.21, 28.84], [-8.64, 0.48, 7.6], [-6.48, 1.69, 6.87], [-6.48, 3.07, 9.1], [-8.64, 4.6, 9.26], [-8.64, 0.04, 11.42], [-6.48, 1.57, 11.33], [-6.48, 3.06, 13.53], [-8.64, 4.58, 13.53], [-8.64, 0.0, 15.69], [-6.48, 1.53, 15.69], [-6.48, 3.06, 17.85], [-8.64, 4.58, 17.85], [-8.64, 0.0, 20.01], [-6.48, 1.53, 20.01], [-6.48, 3.06, 22.17], [-8.64, 4.58, 22.17], [-8.67, -0.07, 24.37], [-6.55, 1.53, 24.32], [-6.5, 3.01, 26.47], [-8.51, 4.67, 26.16], [-9.44, 0.11, 28.19], [-7.36, 1.74, 28.77], [-4.32, -5.63, 7.6], [-2.15, -4.42, 6.87], [-2.16, -3.04, 9.1], [-4.32, -1.51, 9.26], [-4.32, -6.07, 11.42], [-2.16, -4.54, 11.33], [-2.16, -3.06, 13.53], [-4.32, -1.53, 13.53], [-4.32, -6.11, 15.69], [-2.16, -4.58, 15.69], [-2.16, -3.06, 17.85], [-4.32, -1.53, 17.85], [-4.32, -6.11, 20.01], [-2.16, -4.58, 20.01], [-2.16, -3.06, 22.17], [-4.32, -1.53, 22.17], [-4.34, -6.03, 24.26], [-2.14, -4.54, 24.45], [-2.17, -2.66, 26.37], [-4.46, -1.38, 26.18], [-3.52, -6.06, 28.41], [-2.25, -2.49, 29.04], [-4.32, 0.48, 7.6], [-6.48, -10.53, 6.87], [-6.48, -9.15, 9.1], [-8.64, -7.62, 9.26], [-4.32, 0.04, 11.42], [-6.48, -10.65, 11.33], [-6.48, -9.17, 13.53], [-8.64, -7.64, 13.53], [-4.32, 0.0, 15.69], [-2.16, 1.53, 15.69], [-6.48, -9.17, 17.85], [-8.64, -7.64, 17.85], [-4.32, 0.0, 20.01], [-2.16, 1.53, 20.01], [-6.48, -9.17, 22.17], [-8.64, -7.64, 22.17], [-4.29, 0.21, 24.12], [-6.47, -10.54, 24.42], [-6.46, -9.29, 26.82], [-8.64, -7.71, 26.73], [-4.79, -0.36, 28.58], [-2.08, 1.11, 28.77], [-4.32, -11.74, 7.6], [-10.8, -4.42, 6.87], [-10.8, -3.04, 9.1], [-4.32, -7.62, 9.26], [-4.32, -12.18, 11.42], [-10.8, -4.54, 11.33], [-10.8, -3.06, 13.53], [-4.32, -7.64, 13.53], [0.0, 0.0, 15.69], [-10.8, -4.58, 15.69], [-10.8, -3.06, 17.85], [-4.32, -7.64, 17.85], [-8.64, 6.11, 20.01], [-10.8, -4.58, 20.01], [-10.8, -3.06, 22.17], [-4.32, -7.64, 22.17], [-4.31, -12.01, 24.14], [-10.7, -4.58, 24.34], [-10.95, -2.94, 26.37], [-4.47, -7.54, 26.41], [-8.0, 5.49, 28.59], [-11.52, -3.65, 28.89], [-8.03, 1.68, 41.09], [-7.19, -0.2, 40.12], [-9.24, -0.04, 39.39], [-7.2, -0.21, 37.93], [-9.25, -0.05, 37.12], [-8.06, 1.64, 36.33], [-9.24, -0.06, 34.88], [-8.09, 1.61, 34.13], [-7.2, -0.23, 33.23], [-8.12, 1.58, 31.87], [-7.12, -0.21, 30.99], [-9.21, -0.19, 30.39], [-7.67, 5.24, 41.09], [-6.83, 3.36, 40.12], [-8.88, 3.52, 39.39], [-6.84, 3.36, 37.93], [-8.89, 3.52, 37.12], [-7.7, 5.2, 36.33], [-8.89, 3.51, 34.86], [-7.67, 5.2, 34.15], [-6.9, 3.29, 33.29], [-7.68, 5.21, 31.93], [-6.89, 3.38, 31.07], [-8.93, 3.47, 31.22], [-11.63, -3.41, 41.09], [-10.79, -5.29, 40.12], [-4.2, -11.25, 39.39], [-10.8, -5.3, 37.93], [-4.21, -11.25, 37.12], [-11.66, -3.45, 36.33], [-4.21, -11.25, 34.86], [-11.69, -3.43, 34.11], [-10.85, -5.3, 33.28], [-11.73, -3.41, 31.86], [-10.81, -5.37, 31.01], [-4.26, -11.27, 31.16], [-2.63, -5.96, 41.09], [-10.43, -1.73, 40.12], [-3.84, -7.68, 39.39], [-10.44, -1.73, 37.93], [-3.85, -7.69, 37.12], [-2.66, -6.0, 36.33], [-3.84, -7.68, 34.9], [-2.62, -6.04, 34.12], [-10.45, -1.8, 33.21], [-2.62, -6.07, 31.85], [-10.56, -1.79, 30.95], [-4.04, -7.54, 30.26], [-2.27, -2.39, 41.09], [-10.07, 1.84, 40.12], [-3.48, -4.12, 39.39], [-10.08, 1.83, 37.93], [-3.49, -4.12, 37.12], [-2.3, -2.44, 36.33], [-3.5, -4.16, 34.87], [-2.31, -2.46, 34.14], [-10.12, 1.78, 33.23], [-2.31, -2.46, 31.93], [-10.09, 1.77, 30.91], [-3.49, -4.2, 31.16], [-1.91, 1.17, 41.09], [-1.07, -0.71, 40.12], [-3.12, -0.55, 39.39], [-1.08, -0.72, 37.93], [-3.13, -0.56, 37.12], [-1.94, 1.13, 36.33], [-3.12, -0.56, 34.87], [-1.95, 1.16, 34.13], [-1.11, -0.75, 33.28], [-1.97, 1.2, 31.89], [-1.16, -0.76, 31.02], [-3.2, -0.59, 31.12], [-5.87, -7.49, 41.09], [-5.03, -9.37, 40.12], [-7.08, -9.21, 39.39], [-5.04, -9.37, 37.93], [-7.09, -9.21, 37.12], [-5.9, -7.53, 36.33], [-7.1, -9.23, 34.9], [-5.89, -7.57, 34.14], [-5.06, -9.44, 33.22], [-5.88, -7.62, 31.92], [-5.09, -9.42, 30.82], [-7.22, -9.06, 30.43], [-5.51, -3.92, 41.09], [-4.67, -5.8, 40.12], [-6.72, -5.64, 39.39], [-4.68, -5.81, 37.93], [-6.73, -5.65, 37.12], [-5.54, -3.96, 36.33], [-6.73, -5.67, 34.92], [-5.58, -3.97, 34.14], [-4.68, -5.83, 33.4], [-5.61, -3.92, 31.95], [-4.79, -5.83, 31.26], [-6.78, -5.86, 30.62], [-5.15, -0.36, 41.09], [-4.31, -2.24, 40.12], [-6.36, -2.08, 39.39], [-4.32, -2.24, 37.93], [-6.37, -2.08, 37.12], [-5.18, -0.4, 36.33], [-6.39, -2.09, 34.87], [-5.17, -0.44, 34.15], [-4.34, -2.31, 33.26], [-5.18, -0.51, 31.91], [-4.36, -2.32, 30.93], [-6.46, -2.13, 30.52], [-4.79, 3.21, 41.09], [-3.95, 1.33, 40.12], [-6.0, 1.48, 39.39], [-3.96, 1.32, 37.93], [-6.01, 1.48, 37.12], [-4.82, 3.17, 36.33], [-6.02, 1.45, 34.87], [-4.82, 3.16, 34.17], [-4.0, 1.25, 33.27], [-4.83, 3.16, 31.93], [-3.94, 1.33, 31.03], [-6.0, 1.48, 31.49], [-8.75, -5.45, 41.09], [-7.91, -7.33, 40.12], [-9.96, -7.17, 39.39], [-7.92, -7.34, 37.93], [-9.97, -7.18, 37.12], [-8.78, -5.49, 36.33], [-9.97, -7.18, 34.92], [-8.78, -5.5, 34.16], [-7.95, -7.38, 33.46], [-8.81, -5.46, 31.96], [-7.99, -7.35, 31.36], [-9.91, -7.28, 30.44], [-8.39, -1.89, 41.09], [-7.55, -3.77, 40.12], [-9.6, -3.61, 39.39], [-7.56, -3.77, 37.93], [-9.61, -3.61, 37.12], [-8.42, -1.93, 36.33], [-9.62, -3.59, 34.86], [-8.42, -1.91, 34.11], [-7.62, -3.78, 33.26], [-8.4, -1.88, 31.8], [-7.55, -3.91, 30.98], [-9.59, -3.62, 31.09]], "largest_force_eV_per_A": 0.033}, "notes_on_the_results": {"warnings": ["The Fermi level has reached r²SCAN's own conduction band, whose carriers hold it back, so the barriers are less sure. The edges are read just behind the relaxed atoms.", "A negative barrier's size isn't reliable, since the edges were corrected after the charge had settled, and the k-mesh misses the band's extremum. It means that there is little or no barrier, and that the other is about the gap.", "The joined cell has rearranged, moving an atom of Se in CdSe by 2.1 Å, and another search could end elsewhere.", "The crystals have begun to react or mix, and the values include that. These atoms have lost at least half of their shortest bonds to their own crystal, and are bonded to the other: 1 Cd of CdSe (from Se to Dy)."]}, "run_times": ["structure search with the learned potential PET-MAD and D3 (254 atoms): 536 s on 16 vCPUs (Intel Xeon).", "r²SCAN+rVV10 potentials and edges of a bulk crystal in our DFT code (2 atoms): 6 s on 16 vCPUs (Intel Xeon).", "HSE06 band edges of a bulk crystal in our DFT code (2 atoms): 11 s on 16 vCPUs (Intel Xeon).", "r²SCAN+rVV10 relaxation of a slab in our DFT code, 3 runs (110 to 254 atoms): 95 to 2,378 s each on 16 vCPUs (AMD EPYC, Intel Xeon).", "r²SCAN+rVV10 single point of a slab in our DFT code (254 atoms): 903 s on 60 vCPUs (Intel Xeon).", "r²SCAN+rVV10 single point of a slab in our DFT code, 2 runs (110 to 144 atoms): 80 to 712 s each on 16 vCPUs (Intel Xeon)."]}